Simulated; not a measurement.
{"subject": "Diffusion of Cu in place of Ta, with one Ta vacancy, along the (10-13) twin boundary of TaN (WC type)", "series": ["Vacancies, alone or with a guest, diffusing along the (10-13) twin boundary of TaN (WC type), in which the moving element changes", "Diffusion of Cu in place of Ta, with one Ta vacancy, along grain boundaries of TaN (WC type), in which the boundary changes"], "method": "Plane-wave PAW r²SCAN, at a cutoff of 510 eV, with no spin–orbit coupling, zero-point energy, tunnelling or entropy. The periodic cell has 168 sites and one defect, 8.8 Å from its images. Its size is fixed, as are the atoms at its second boundary, 12.9 Å away. The perfect crystal's cell has 128 sites, and meshes that are about as dense. The perfect crystal's lowest form was also relaxed in r²SCAN in a cell of 432 sites. That changes its lowest energy by -0.12 eV in r²SCAN, and the segregation energies count from there. PBEsol and RPBE take r²SCAN's change. The perfect crystal's barriers are still the smaller cell's. A learned potential proposed the defect's forms and the hops between them, some of several atoms at once, within about 4.5 Å of the boundary. An optimiser of ours then relaxed on r²SCAN's forces the forms that might be lowest, and the forms and saddles of the lowest routes, aiming at 0.03 eV/Å, on 6 k-points and with a Gaussian smearing of 0.25 eV. Those runs had no spin. It passed by those of the host's hops that the potential, corrected by the case's DFT results, put about 0.3 eV or more under their route's top. Hops in which atoms pass from site to site in a ring round the cell were left out. Each relaxed hop was traced from end to end, in steps that move no atom by more than about 1 Å, so a short one may have no points but its ends and its top. No frequencies were calculated. Each energy is a single point on 30 k-points, with a search for lower electronic states, extrapolated from a smearing of 0.15 eV. There the program solves a few k-points and interpolates to the rest, and the search's trials take a coarser mesh. The other methods are such single points on r²SCAN's deciding structures, on 30 k-points, scaled to their own volume of TaN: PBEsol (480 eV, lengths × 0.9954) and RPBE (480 eV, lengths × 1.0098). Lengths, charges and moments are r²SCAN's. A route is a chain of hops that carries Cu on without end, at least partly along the named direction, and its migration barrier is its highest point over that defect's lowest form. A guest and its vacancy or extra atom travel together, within about half the cell's width, so routes on which they part are left out. Of the host's atoms only Ta was sent from site to site, so forms and routes with antisites weren't sought, though any that turned up count. They could raise or lower the barrier. Each migration barrier counts from the lowest state in its own cell, so where the boundary binds the mover it can have a higher one than the crystal and still carry more.", "known_errors": "In random cases without a gap, a second search, twice as hard and on another potential, changed the easiest direction's value by 0.03 eV on average (2% of the mean value), and by over 0.1 eV in 4 of 32, and the other direction's by 0.02 eV on average (1% of the mean value), and by over 0.1 eV in 3 of 32. In tests, mostly of metals' grain boundaries, a new search in a cell of about twice the area changed the easiest direction's value by 0.15 eV on average (8% of the mean value), and by over 0.1 eV in 7 of 12, and the other direction's by 0.13 eV on average (6% of the mean value), and by over 0.1 eV in 3 of 11. One ordered boundary or interface at 0 K isn't a real one, which is more disordered and has many routes. ", "lab_check": "Too few measurements could be compared to pass or fail our migration barriers in conducting compounds. The mean error of r²SCAN was 1.56 eV for 3 loosely measured activation energies of guests in films of TiN (205% of their size, with all of ours too high). Such measurements disagree widely, and a film may have open gaps between its grains.", "clean_boundary": {"method": "r²SCAN", "crystal": "WC type", "disorientation_deg": 71.8, "energy_J_m2": 2.235, "excess_volume_A": 0.31, "roomiest_hole_radius_A": 2.03, "roomiest_hole_radius_in_the_bulk_A": 1.84, "repeat_in_coincidence_cells": 1, "found_by": "A search of 2,001 trials on interatomic potentials, ranked by the learned PET-MAD, varied the grains' slide, the boundary's number of atoms and its repeat, at the crystal's composition. r²SCAN relaxed the lowest candidates, and this is the lowest of those that ended soundly, or the simplest that ties with it."}, "doubts": ["Some of these results are doubtful; see the notes after them."], "in_the_perfect_crystal": [{"defect": "Cu in place of Ta, with one Ta vacancy", "searched": {"PET-MAD": {"starts": 41, "forms": 13, "paths": 93}, "r²SCAN": {"forms": 5, "paths": 3, "further_tops_looked_at": 2}}, "forms": [{"form": "A", "Cu": {"neighbours_A": {"N": [2.28, 2.28, 2.31, 2.31, 2.35, 2.35]}, "next_atom_beyond_those_A": 2.77, "Voronoi_volume_A3": 11.8, "from_the_nearest_Ta_site_A": 0.07, "Bader_charge_e": 0.52}, "emptiest_Ta_site_before_it_was_emptied": {"neighbours_A": {"N": [2.23, 2.23, 2.23, 2.23, 2.23, 2.23]}, "next_atom_beyond_those_A": 2.88, "Voronoi_volume_A3": 10.8}, "nearest_atom_to_that_site_now_A": 2.31, "Cu_to_that_A": 2.99, "over_the_lowest_form_eV": {"r²SCAN": 0.0}}], "main_hops": [{"hop": 1, "between_forms": ["A", "A"], "atoms_that_move_A": [["Cu", 3.04]], "Cu_at_the_top": {"neighbours_A": {"N": [1.89, 1.89]}, "next_atom_beyond_those_A": 2.5, "Voronoi_volume_A3": 13.1, "Bader_charge_e": 0.61, "moment_muB": 0.0}, "top_over_its_two_ends_eV": {"r²SCAN": [1.05, 1.05]}, "top_over_the_lowest_form_eV": {"r²SCAN": 1.05}}, {"hop": 2, "between_forms": ["A", "A"], "atoms_that_move_A": [["Ta", 2.62]], "Ta_at_the_top": {"neighbours_A": {"N": [1.94, 1.94]}, "next_atom_beyond_those_A": 2.5, "Voronoi_volume_A3": 12.5, "Bader_charge_e": 2.08, "moment_muB": 0.0}, "top_over_its_two_ends_eV": {"r²SCAN": [2.97, 2.97]}, "top_over_the_lowest_form_eV": {"r²SCAN": 2.97}}], "lowest_route_in_any_direction": {"hops_in_a_repeat": 5, "repeat_A": 2.93, "highest_hop": 2, "migration_barrier_eV": {"r²SCAN": 2.97, "PBEsol": 3.12, "RPBE": 2.89}}}], "at_the_boundary": [{"defect": "Cu in place of Ta, with one Ta vacancy", "searched": {"PET-MAD": {"starts": 172, "forms": 230, "paths": 721}, "r²SCAN": {"forms": 19, "paths": 14, "further_tops_looked_at": 20}}, "forms": [{"form": "A", "Cu": {"height_A": 1.31, "neighbours_A": {"N": [2.03, 2.16]}, "next_atom_beyond_those_A": 2.46, "Voronoi_volume_A3": 13.5, "from_the_nearest_Ta_site_A": 0.32, "Bader_charge_e": -0.05, "moment_muB": 0.01}, "emptiest_Ta_site_before_it_was_emptied": {"height_A": 1.38, "neighbours_A": {"N": [2.19, 2.19, 2.19, 2.33]}, "next_atom_beyond_those_A": 2.8, "Voronoi_volume_A3": 13.1}, "nearest_atom_to_that_site_now_A": 2.22, "Cu_to_that_A": 2.94, "over_the_lowest_form_eV": {"r²SCAN": 0.0}}, {"form": "B", "Cu": {"height_A": 1.39, "neighbours_A": {"N": [2.1, 2.18, 2.3]}, "next_atom_beyond_those_A": 2.65, "Voronoi_volume_A3": 14.0, "from_the_nearest_Ta_site_A": 0.18, "Bader_charge_e": 0.03}, "emptiest_Ta_site_before_it_was_emptied": {"height_A": 0.79, "neighbours_A": {"N": [2.19, 2.19, 2.23, 2.23, 2.25]}, "next_atom_beyond_those_A": 2.81, "Voronoi_volume_A3": 11.8}, "nearest_atom_to_that_site_now_A": 2.14, "Cu_to_that_A": 2.9, "over_the_lowest_form_eV": {"r²SCAN": 0.66}}, {"form": "C", "Cu": {"height_A": 0.02, "neighbours_A": {"N": [2.08, 2.13, 2.27]}, "next_atom_beyond_those_A": 2.69, "Voronoi_volume_A3": 13.3, "from_the_nearest_Ta_site_A": 0.52, "Bader_charge_e": 0.43}, "emptiest_Ta_site_before_it_was_emptied": {"height_A": 1.66, "neighbours_A": {"N": [2.14, 2.14, 2.25, 2.26, 2.26, 2.44]}, "next_atom_beyond_those_A": 2.9, "Voronoi_volume_A3": 11.2}, "nearest_atom_to_that_site_now_A": 2.13, "Cu_to_that_A": 4.26, "over_the_lowest_form_eV": {"r²SCAN": 3.16}}, {"form": "D", "Cu": {"height_A": 1.48, "neighbours_A": {"N": [2.0, 2.15, 2.26, 2.44, 2.54]}, "next_atom_beyond_those_A": 2.61, "Voronoi_volume_A3": 12.0, "from_the_nearest_Ta_site_A": 0.21, "Bader_charge_e": 0.54, "moment_muB": 0.0}, "emptiest_Ta_site_before_it_was_emptied": {"height_A": 0.38, "neighbours_A": {"N": [2.16, 2.16, 2.23, 2.23, 2.32, 2.46]}, "next_atom_beyond_those_A": 2.91, "Voronoi_volume_A3": 11.9}, "nearest_atom_to_that_site_now_A": 2.28, "Cu_to_that_A": 4.26, "over_the_lowest_form_eV": {"r²SCAN": 3.42}}], "main_hops": [{"hop": 1, "between_forms": ["A", "A"], "atoms_that_move_A": [["Cu", 2.9]], "Cu_at_the_top": {"height_A": 1.37, "neighbours_A": {"N": [1.78]}, "next_atom_beyond_those_A": 2.41, "Voronoi_volume_A3": 15.9, "Bader_charge_e": -0.09}, "top_over_its_two_ends_eV": {"r²SCAN": [1.34, 1.34]}, "top_over_the_lowest_form_eV": {"r²SCAN": 1.34}}, {"hop": 2, "between_forms": ["A", "B"], "atoms_that_move_A": [["Ta", 2.61]], "Ta_at_the_top": {"height_A": 0.6, "neighbours_A": {"N": [2.15, 2.16, 2.28]}, "next_atom_beyond_those_A": 2.6, "Voronoi_volume_A3": 14.4, "Bader_charge_e": 1.38}, "top_over_its_two_ends_eV": {"r²SCAN": [2.38, 1.72]}, "top_over_the_lowest_form_eV": {"r²SCAN": 2.38}}, {"hop": 3, "between_forms": ["D", "C"], "atoms_that_move_A": [["Cu", 4.27]], "Cu_at_the_top": {"height_A": 0.23, "neighbours_A": {"N": [1.84, 1.87, 1.91]}, "next_atom_beyond_those_A": 2.32, "Voronoi_volume_A3": 10.8, "Bader_charge_e": 0.55, "moment_muB": 0.0}, "top_over_its_two_ends_eV": {"r²SCAN": [1.9, 2.15]}, "top_over_the_lowest_form_eV": {"r²SCAN": 5.31}}], "lowest_route_along_[1-210]": {"hops_in_a_repeat": 5, "repeat_A": {"[1-210]": 2.94, "[30-3-2]": 0.0}, "highest_hop": 2, "migration_barrier_eV": {"r²SCAN": 2.38, "PBEsol": 2.36, "RPBE": 2.19}}, "lowest_route_along_[30-3-2]": {"hops_in_a_repeat": 16, "repeat_A": {"[1-210]": 1.47, "[30-3-2]": 8.16}, "highest_hop": 3, "migration_barrier_eV": {"r²SCAN": 5.31, "PBEsol": 5.68, "RPBE": 4.71}}}], "result": {"in the perfect crystal": {"migration_barrier_eV": {"r²SCAN": 2.97, "PBEsol": 3.12, "RPBE": 2.89}}, "along [1-210]": {"migration_barrier_eV": {"r²SCAN": 2.38, "PBEsol": 2.36, "RPBE": 2.19}}, "along [30-3-2]": {"migration_barrier_eV": {"r²SCAN": 5.31, "PBEsol": 5.68, "RPBE": 4.71}}, "segregation_energy_eV_negative_if_bound": {"r²SCAN": -3.14, "PBEsol": -3.22, "RPBE": -2.69}, "easiest_top_over_the_lowest_state_in_the_perfect_crystal_eV": {"r²SCAN": -0.75, "PBEsol": -0.86, "RPBE": -0.5}, "easiest_direction_less_the_perfect_crystal_eV": {"r²SCAN": -0.59, "PBEsol": -0.76, "RPBE": -0.71}, "agreement": "The methods agree on the sign. In r²SCAN, PBEsol and RPBE the migration barrier is lower along the boundary. They span 0.17 eV, or 22% of the largest.", "with_the_segregation_energy_counted": {"about": "That difference plus the segregation energy is the change in the activation energy of the flux that this defect carries, while it's dilute and in equilibrium with the perfect crystal. A strongly bound one soon fills its sites, and then gains less. Another defect may carry more.", "easiest_direction_less_the_perfect_crystal_eV": {"r²SCAN": -3.73, "PBEsol": -3.98, "RPBE": -3.4}, "agreement": "The methods agree on the sign. In r²SCAN, PBEsol and RPBE that flux has a lower activation energy along the boundary. They span 0.58 eV, or 15% of the largest."}, "log10_rates": {"about": "The common logarithm of (kT/h) exp(−E/kT), per second, with that migration barrier as E. The prefactor is assumed, and entropies and correlation are left out, so it may be off by a few powers of ten. It's for a defect that is already there.", "at_100_C": {"easiest direction": {"r²SCAN": -19.3, "PBEsol": -19.0, "RPBE": -16.7, "spread": 2.6}, "perfect crystal": {"r²SCAN": -27.2, "PBEsol": -29.2, "RPBE": -26.1, "spread": 3.1}}, "at_400_C": {"easiest direction": {"r²SCAN": -4.7, "PBEsol": -4.5, "RPBE": -3.2, "spread": 1.5}, "perfect crystal": {"r²SCAN": -9.1, "PBEsol": -10.2, "RPBE": -8.5, "spread": 1.7}}}}, "structures": {"of": "Cu in place of Ta, with one Ta vacancy, at the boundary, relaxed in r²SCAN", "cell_A": [[8.8095, 0.0, 0.0], [4.4048, 8.1564, 0.0], [0.0, 0.0, 25.8079]], "boundary_at_z_A": 12.9, "symbols": "N N N N N N N N N N N N Ta Ta Ta Ta Ta Ta Ta Ta Ta Ta Ta Ta N N N N N N N N N N N N N N N N N N N N N N N N N N N N N N N N N N N N N N N N N N N N N N N N N N N N N N N N N N N N N N N N N N N N N N N N Ta Ta Ta Ta Ta Ta Ta Ta Ta Ta Ta Ta Ta Ta Ta Ta Ta Ta Ta Ta Ta Ta Ta Ta Ta Ta Ta Ta Ta Ta Ta Ta Ta Ta Ta Ta Ta Ta Ta Ta Ta Ta Ta Ta Ta Ta Ta Ta Ta Ta Ta Ta Ta Ta Ta Ta Ta Ta Ta Ta Ta Ta Ta Ta Ta Ta Ta Ta Ta Ta Cu", "lowest_form_A": [[1.47, 7.65, 0.39], [1.47, 2.01, 1.63], [2.94, 4.47, 24.13], [1.47, 2.12, 24.96], [4.4, 7.65, 0.39], [4.4, 2.01, 1.63], [5.87, 4.47, 24.13], [4.4, 2.12, 24.96], [7.34, 7.65, 0.39], [7.34, 2.01, 1.63], [8.81, 4.47, 24.13], [7.34, 2.12, 24.96], [2.94, 3.13, 0.38], [1.47, 5.54, 1.38], [2.94, 0.81, 24.15], [2.94, 6.53, 25.02], [5.87, 3.13, 0.38], [4.4, 5.54, 1.38], [5.87, 0.81, 24.15], [5.87, 6.53, 25.02], [8.81, 3.13, 0.38], [7.34, 5.54, 1.38], [8.81, 0.81, 24.15], [8.81, 6.53, 25.02], [2.94, 4.28, 2.42], [1.47, 6.75, 3.23], [1.47, 0.94, 4.18], [2.94, 3.32, 5.11], [1.47, 5.73, 5.98], [2.94, 8.1, 6.89], [2.94, 2.33, 7.8], [1.47, 4.72, 8.67], [2.94, 7.11, 9.6], [2.96, 1.34, 10.54], [1.48, 3.75, 11.3], [2.95, 6.1, 12.09], [2.95, 0.39, 13.22], [2.94, 6.21, 14.53], [1.4, 3.98, 15.3], [2.94, 1.38, 16.12], [2.94, 7.24, 17.07], [1.48, 4.85, 17.95], [2.94, 2.45, 18.81], [1.47, 0.09, 19.74], [1.47, 5.86, 20.64], [2.94, 3.47, 21.51], [1.47, 1.09, 22.45], [1.47, 6.85, 23.36], [5.87, 4.28, 2.42], [4.4, 6.74, 3.23], [4.4, 0.94, 4.18], [5.87, 3.32, 5.11], [4.4, 5.73, 5.98], [5.87, 8.1, 6.89], [5.87, 2.33, 7.8], [4.41, 4.72, 8.68], [5.87, 7.12, 9.6], [5.86, 1.35, 10.54], [4.42, 3.75, 11.36], [5.85, 6.09, 12.08], [5.85, 0.59, 13.28], [5.84, 6.18, 14.52], [4.38, 3.94, 15.25], [5.87, 1.36, 16.14], [5.87, 7.23, 17.05], [4.41, 4.82, 17.92], [5.87, 2.45, 18.8], [4.4, 0.08, 19.74], [4.41, 5.85, 20.63], [5.87, 3.47, 21.5], [4.4, 1.09, 22.45], [4.41, 6.85, 23.36], [8.81, 4.28, 2.42], [7.34, 6.75, 3.23], [7.34, 0.94, 4.18], [8.81, 3.32, 5.11], [7.34, 5.73, 5.98], [8.81, 8.1, 6.89], [8.81, 2.33, 7.8], [7.34, 4.72, 8.67], [8.82, 7.11, 9.6], [8.8, 1.35, 10.56], [7.32, 3.73, 11.31], [8.8, 6.05, 12.1], [8.81, 0.58, 13.31], [8.84, 6.22, 14.55], [7.43, 3.96, 15.27], [8.8, 1.43, 16.09], [8.8, 7.22, 17.08], [7.33, 4.84, 17.93], [8.81, 2.45, 18.84], [7.34, 0.09, 19.74], [7.34, 5.86, 20.63], [8.81, 3.47, 21.52], [7.34, 1.09, 22.45], [7.34, 6.85, 23.36], [2.94, 8.04, 2.07], [2.94, 2.24, 3.16], [1.47, 4.62, 4.05], [2.94, 7.03, 4.89], [2.94, 1.24, 5.85], [1.47, 3.62, 6.75], [2.94, 6.02, 7.64], [2.94, 0.24, 8.57], [1.47, 2.63, 9.47], [2.94, 4.98, 10.34], [1.46, 7.41, 11.3], [1.53, 1.69, 12.21], [1.41, 5.06, 13.29], [1.51, 0.15, 14.94], [1.47, 5.97, 16.05], [2.94, 3.53, 16.83], [1.47, 1.14, 17.74], [1.47, 6.94, 18.71], [2.94, 4.54, 19.57], [1.47, 2.17, 20.48], [1.47, 7.95, 21.41], [2.94, 5.57, 22.29], [1.47, 3.23, 23.19], [5.87, 8.04, 2.07], [5.87, 2.24, 3.16], [4.4, 4.62, 4.05], [5.87, 7.03, 4.89], [5.87, 1.24, 5.85], [4.4, 3.63, 6.75], [5.87, 6.02, 7.64], [5.87, 0.24, 8.57], [4.41, 2.63, 9.47], [5.87, 4.98, 10.33], [4.4, 7.43, 11.29], [4.37, 1.73, 12.22], [4.4, 5.1, 13.26], [4.41, 0.16, 14.92], [4.4, 5.94, 16.03], [5.87, 3.49, 16.74], [4.41, 1.13, 17.73], [4.41, 6.94, 18.7], [5.87, 4.54, 19.55], [4.4, 2.17, 20.47], [4.4, 7.95, 21.41], [5.87, 5.56, 22.28], [4.4, 3.23, 23.18], [8.81, 8.04, 2.07], [8.81, 2.24, 3.16], [7.34, 4.62, 4.05], [8.81, 7.03, 4.89], [8.81, 1.24, 5.85], [7.34, 3.63, 6.75], [8.81, 6.02, 7.64], [8.81, 0.24, 8.57], [7.34, 2.62, 9.46], [8.81, 4.97, 10.33], [7.34, 7.4, 11.31], [7.32, 1.73, 12.21], [7.37, 4.86, 13.24], [8.85, 2.68, 14.33], [7.29, 0.17, 14.94], [7.34, 5.95, 16.02], [8.81, 3.57, 16.92], [7.33, 1.14, 17.75], [7.34, 6.94, 18.7], [8.81, 4.55, 19.59], [7.34, 2.17, 20.48], [7.34, 7.95, 21.41], [8.81, 5.57, 22.29], [7.34, 3.23, 23.18], [2.95, 2.94, 14.22]], "top_of_the_easiest_route_A": [[1.47, 7.65, 0.39], [1.47, 2.01, 1.63], [2.94, 4.47, 24.13], [1.47, 2.12, 24.96], [4.4, 7.65, 0.39], [4.4, 2.01, 1.63], [5.87, 4.47, 24.13], [4.4, 2.12, 24.96], [7.34, 7.65, 0.39], [7.34, 2.01, 1.63], [8.81, 4.47, 24.13], [7.34, 2.12, 24.96], [2.94, 3.13, 0.38], [1.47, 5.54, 1.38], [2.94, 0.81, 24.15], [2.94, 6.53, 25.02], [5.87, 3.13, 0.38], [4.4, 5.54, 1.38], [5.87, 0.81, 24.15], [5.87, 6.53, 25.02], [8.81, 3.13, 0.38], [7.34, 5.54, 1.38], [8.81, 0.81, 24.15], [8.81, 6.53, 25.02], [2.94, 4.28, 2.42], [1.48, 6.74, 3.23], [1.48, 0.92, 4.18], [2.96, 3.31, 5.11], [1.49, 5.72, 5.98], [2.96, 8.08, 6.88], [2.97, 2.3, 7.82], [1.5, 4.7, 8.68], [2.97, 7.08, 9.58], [2.88, 1.27, 10.45], [1.53, 3.74, 11.32], [2.92, 6.16, 12.05], [2.84, 0.31, 13.22], [2.9, 6.25, 14.52], [1.37, 3.98, 15.3], [2.9, 1.4, 16.12], [2.91, 7.26, 17.05], [1.45, 4.87, 17.94], [2.92, 2.47, 18.8], [1.45, 0.1, 19.74], [1.46, 5.87, 20.63], [2.93, 3.48, 21.51], [1.46, 1.1, 22.45], [1.46, 6.85, 23.36], [5.88, 4.28, 2.42], [4.41, 6.74, 3.23], [4.42, 0.93, 4.18], [5.88, 3.31, 5.11], [4.42, 5.71, 5.98], [5.89, 8.08, 6.88], [5.89, 2.3, 7.81], [4.43, 4.67, 8.73], [5.89, 7.09, 9.58], [5.99, 1.28, 10.42], [4.52, 3.71, 11.67], [5.91, 6.15, 12.07], [5.84, 0.61, 13.22], [5.85, 6.24, 14.54], [4.43, 3.95, 15.14], [5.81, 1.41, 16.09], [5.84, 7.26, 17.06], [4.39, 4.84, 17.91], [5.85, 2.47, 18.79], [4.39, 0.1, 19.74], [4.39, 5.87, 20.62], [5.86, 3.48, 21.5], [4.4, 1.1, 22.44], [4.4, 6.85, 23.36], [8.82, 4.28, 2.42], [7.35, 6.74, 3.23], [7.35, 0.92, 4.18], [8.82, 3.31, 5.1], [7.36, 5.72, 5.98], [8.83, 8.08, 6.88], [8.84, 2.32, 7.78], [7.36, 4.7, 8.68], [8.85, 7.1, 9.6], [8.86, 1.35, 10.49], [7.39, 3.71, 11.28], [8.83, 6.08, 12.09], [8.82, 0.61, 13.27], [8.78, 6.22, 14.52], [7.38, 3.99, 15.3], [8.78, 1.47, 16.08], [8.78, 7.25, 17.06], [7.31, 4.86, 17.94], [8.79, 2.46, 18.83], [7.32, 0.1, 19.74], [7.32, 5.87, 20.63], [8.8, 3.48, 21.51], [7.33, 1.1, 22.45], [7.34, 6.85, 23.36], [2.94, 8.03, 2.07], [2.94, 2.23, 3.16], [1.48, 4.61, 4.05], [2.95, 7.02, 4.9], [2.95, 1.22, 5.85], [1.49, 3.61, 6.75], [2.97, 5.99, 7.65], [2.95, 0.22, 8.56], [1.5, 2.61, 9.46], [2.97, 4.95, 10.37], [1.5, 7.43, 11.28], [1.63, 1.69, 12.21], [1.39, 4.98, 13.25], [1.45, 0.18, 14.93], [1.44, 5.99, 16.02], [2.91, 3.55, 16.83], [1.45, 1.17, 17.74], [1.45, 6.96, 18.7], [2.92, 4.56, 19.57], [1.45, 2.18, 20.48], [1.46, 7.96, 21.41], [2.93, 5.57, 22.29], [1.46, 3.24, 23.18], [5.88, 8.03, 2.07], [5.88, 2.23, 3.16], [4.42, 4.61, 4.06], [5.89, 7.02, 4.9], [5.89, 1.22, 5.84], [4.43, 3.6, 6.79], [5.89, 5.99, 7.65], [5.91, 0.22, 8.54], [4.43, 2.53, 9.59], [5.9, 4.95, 10.38], [4.43, 7.47, 11.24], [5.19, 2.78, 13.5], [4.41, 5.37, 13.28], [4.33, 0.18, 14.85], [4.37, 5.96, 16.03], [5.86, 3.52, 16.77], [4.38, 1.16, 17.71], [4.38, 6.96, 18.69], [5.85, 4.56, 19.56], [4.39, 2.18, 20.47], [4.39, 7.96, 21.41], [5.86, 5.57, 22.28], [4.4, 3.24, 23.18], [8.81, 8.03, 2.07], [8.82, 2.23, 3.16], [7.35, 4.61, 4.05], [8.82, 7.02, 4.89], [8.83, 1.22, 5.84], [7.36, 3.61, 6.75], [8.83, 6.0, 7.63], [8.84, 0.22, 8.54], [7.37, 2.61, 9.44], [8.84, 4.98, 10.32], [7.35, 7.43, 11.31], [7.34, 1.64, 12.11], [7.33, 5.03, 13.29], [8.71, 2.71, 14.28], [7.26, 0.21, 14.92], [7.32, 5.98, 16.03], [8.78, 3.58, 16.91], [7.31, 1.17, 17.73], [7.32, 6.96, 18.7], [8.79, 4.57, 19.59], [7.32, 2.18, 20.47], [7.33, 7.96, 21.41], [8.8, 5.57, 22.29], [7.34, 3.24, 23.18], [2.74, 2.78, 14.35]]}, "notes_on_the_results": {"doubts": ["For Cu in place of Ta, with one Ta vacancy, in the perfect crystal: the final single point at its highest point in any direction is magnetic, which lowers it by 0.07 eV in r²SCAN, and it wasn't relaxed in that state."]}, "run_times": ["search for forms and paths on the learned potential PET-MAD (167 atoms): 8,652 s on 16 vCPUs (AMD EPYC).", "r²SCAN relaxations of forms, paths and saddles in the DFT code, 14 runs (167 atoms): 24 to 208 s each on one H100.", "force constants on the learned potential PET-MAD, from which DFT's optimiser starts, 12 runs (167 atoms): 42 to 260 s each on 8 vCPUs (AMD EPYC, Intel Xeon).", "search for forms and paths on the learned potential PET-MAD, 12 runs (127 to 167 atoms): 4 to 1,085 s each on 8 vCPUs (AMD EPYC, Intel Xeon).", "r²SCAN single point, with a search for lower electronic states, in the DFT code, 12 runs (127 to 432 atoms): 61 to 547 s each on one H100.", "PBEsol stresses of the perfect crystal, for its lattice, in the DFT code (2 atoms): 7 s on 16 vCPUs (AMD EPYC).", "PBEsol single point, with a search for lower electronic states, in the DFT code, 5 runs (127 to 167 atoms): 32 to 47 s each on one H100.", "RPBE stresses of the perfect crystal, for its lattice, in the DFT code (2 atoms): 10 s on 16 vCPUs (AMD EPYC).", "RPBE single point, with a search for lower electronic states, in the DFT code, 5 runs (127 to 167 atoms): 39 to 75 s each on one H100.", "r²SCAN single point, with a search for lower electronic states, in the DFT code, 3 runs (127 to 168 atoms): 491 to 1,742 s each on 16 vCPUs (AMD EPYC, Intel Xeon).", "PBEsol single point, with a search for lower electronic states, in the DFT code, 2 runs (128 to 168 atoms): 308 to 972 s each on 16 vCPUs (AMD EPYC).", "RPBE single point, with a search for lower electronic states, in the DFT code, 2 runs (128 to 168 atoms): 261 to 596 s each on 16 vCPUs (AMD EPYC, AMD EPYC 9R45).", "r²SCAN relaxations of forms, paths and saddles in the DFT code, 9 runs (127 atoms): 346 to 2,432 s each on 8 vCPUs (Intel Xeon).", "r²SCAN relaxation (127 atoms): 382 s on 8 vCPUs (AMD EPYC 9755).", "r²SCAN relaxation (431 atoms): 37 s on one H100."]}